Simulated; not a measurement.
{"series": "Wet etching by F⁻, with 3 further water molecules: Si(GeH₃)–GeH₃, with OH or F on the centre", "what_changes": "the number of F groups on the centre", "about": "These values are gathered from the members' own records, and the series may have further members that aren't given here. A pair of members is compared in the methods that have both. The methods disagree on it if two put it in opposite orders, each by more than any stated margin, and it's otherwise too close to tell if one is within that margin. Signs are counted likewise. A percentage is null where the mean size is within the margin. Agreement between methods doesn't show that they're right.", "quantities": [{"quantity": "the free-energy barrier at 25 °C, in kJ/mol, as the largest rise from the separate reactants, their complex or an intermediate", "methods_and_checks": ["Each cluster is a free molecule, whose name gives the bond that breaks after a dash, or as atoms 1 and 2 of its SMILES, and one step's rate isn't a film's etch rate. The functionals' values are def2-TZVPD single points by PySCF 2.15.1, in SMD water unless another continuum is named, on B3LYP-D4's structures, which a learned potential proposed, and with B3LYP-D4's vibrations. Any CCSD(T) is Psi4 1.11's DLPNO, with MP2's correction to the basis limit and ωB97M-V's solvation. The separate reactants are the cluster alone, and the etchant with its waters, each at 1 mol/L but for water, which is pure. Every method's barrier is along the path whose top is the lowest found by ωB97M-V, though it may start from a minimum beside that path, and every method's highest free energy is on that same path, which needn't be the lowest by the other methods. These calculations missed their check against measurements. ωB97M-V's barriers are 13 kJ/mol (17%) off on average for molecules in water, and order 49 of 53 clearly different pairs rightly, but its differences are about as far off as the measured ones are large. Against films' etch rates it's 27 kJ/mol (30%) off for Si, Ge and their compounds, and 44 (54%) too low for metals' oxides. It orders only 24 of 35 clear pairs of films rightly, and wrongly makes nitride faster than silica in dilute HF, and Ge slower than Si in H₂O₂."], "members": [{"member": "Si(GeH₃)(OH)₂–GeH₃", "note": "Associative.", "ωB97M-V": 41.2, "PBE0-D3(BJ)": 47.5, "r²SCAN-D4": 40.8, "LC-ωPBE-D3(BJ)": 49.9, "CCSD(T)": 49.8, "ωB97M-V in C-PCM": 36.4}, {"member": "Si(GeH₃)(OH)F–GeH₃", "note": "Associative.", "ωB97M-V": 25.3, "PBE0-D3(BJ)": 32.9, "r²SCAN-D4": 23.6, "LC-ωPBE-D3(BJ)": 54.3, "ωB97M-V in C-PCM": 22.3}, {"member": "Si(GeH₃)F₂–GeH₃", "note": "Associative.", "ωB97M-V": 40.0, "PBE0-D3(BJ)": 47.6, "r²SCAN-D4": 43.4, "LC-ωPBE-D3(BJ)": 65.2, "ωB97M-V in C-PCM": 40.6}], "agreement": {"margin": 4.0, "all methods": {"on_each_member's_sign": {"agree": 3, "disagree": 0}, "on_each_pair's_order": {"agree": 1, "disagree": 1, "too_close_to_tell": 1}}, "PBE0-D3(BJ) against ωB97M-V": {"on_each_member's_sign": {"agree": 3, "disagree": 0}, "on_each_pair's_order": {"agree": 2, "disagree": 0, "too_close_to_tell": 1}, "mean_difference": 7.17, "mean_absolute_difference_as_percent_of_the_mean_size": 20.2, "mean_absolute_difference_in_changes_between_members_as_percent_of_their_mean_size": 8.2}, "r²SCAN-D4 against ωB97M-V": {"on_each_member's_sign": {"agree": 3, "disagree": 0}, "on_each_pair's_order": {"agree": 2, "disagree": 0, "too_close_to_tell": 1}, "mean_difference": 0.433, "mean_absolute_difference_as_percent_of_the_mean_size": 5.2, "mean_absolute_difference_in_changes_between_members_as_percent_of_their_mean_size": 32.1}, "LC-ωPBE-D3(BJ) against ωB97M-V": {"on_each_member's_sign": {"agree": 3, "disagree": 0}, "on_each_pair's_order": {"agree": 1, "disagree": 1, "too_close_to_tell": 1}, "mean_difference": 21.0, "mean_absolute_difference_as_percent_of_the_mean_size": 59.1, "mean_absolute_difference_in_changes_between_members_as_percent_of_their_mean_size": 127.7}, "ωB97M-V in C-PCM against ωB97M-V": {"on_each_member's_sign": {"agree": 3, "disagree": 0}, "on_each_pair's_order": {"agree": 2, "disagree": 0, "too_close_to_tell": 1}, "mean_difference": -2.4, "mean_absolute_difference_as_percent_of_the_mean_size": 7.9, "mean_absolute_difference_in_changes_between_members_as_percent_of_their_mean_size": 34.0}}}, {"quantity": "the path's highest free energy above the separate reactants at 25 °C, in kJ/mol", "methods_and_checks": ["Each cluster is a free molecule, whose name gives the bond that breaks after a dash, or as atoms 1 and 2 of its SMILES, and one step's rate isn't a film's etch rate. The functionals' values are def2-TZVPD single points by PySCF 2.15.1, in SMD water unless another continuum is named, on B3LYP-D4's structures, which a learned potential proposed, and with B3LYP-D4's vibrations. Any CCSD(T) is Psi4 1.11's DLPNO, with MP2's correction to the basis limit and ωB97M-V's solvation. The separate reactants are the cluster alone, and the etchant with its waters, each at 1 mol/L but for water, which is pure. Every method's barrier is along the path whose top is the lowest found by ωB97M-V, though it may start from a minimum beside that path, and every method's highest free energy is on that same path, which needn't be the lowest by the other methods. These calculations missed their check against measurements. ωB97M-V's barriers are 13 kJ/mol (17%) off on average for molecules in water, and order 49 of 53 clearly different pairs rightly, but its differences are about as far off as the measured ones are large. Against films' etch rates it's 27 kJ/mol (30%) off for Si, Ge and their compounds, and 44 (54%) too low for metals' oxides. It orders only 24 of 35 clear pairs of films rightly, and wrongly makes nitride faster than silica in dilute HF, and Ge slower than Si in H₂O₂."], "members": [{"member": "Si(GeH₃)(OH)₂–GeH₃", "ωB97M-V": 41.2, "PBE0-D3(BJ)": 47.5, "r²SCAN-D4": 40.8, "LC-ωPBE-D3(BJ)": 49.9, "CCSD(T)": 49.8, "ωB97M-V in C-PCM": 36.4}, {"member": "Si(GeH₃)(OH)F–GeH₃", "ωB97M-V": 25.3, "PBE0-D3(BJ)": 32.9, "r²SCAN-D4": 23.6, "LC-ωPBE-D3(BJ)": 54.3, "ωB97M-V in C-PCM": 17.6}, {"member": "Si(GeH₃)F₂–GeH₃", "ωB97M-V": 32.6, "PBE0-D3(BJ)": 47.6, "r²SCAN-D4": 37.1, "LC-ωPBE-D3(BJ)": 65.2, "ωB97M-V in C-PCM": 39.3}], "agreement": {"margin": 4.0, "all methods": {"on_each_member's_sign": {"agree": 3, "disagree": 0}, "on_each_pair's_order": {"agree": 1, "disagree": 2}}, "PBE0-D3(BJ) against ωB97M-V": {"on_each_member's_sign": {"agree": 3, "disagree": 0}, "on_each_pair's_order": {"agree": 2, "disagree": 0, "too_close_to_tell": 1}, "mean_difference": 9.63, "mean_absolute_difference_as_percent_of_the_mean_size": 29.2, "mean_absolute_difference_in_changes_between_members_as_percent_of_their_mean_size": 54.7}, "r²SCAN-D4 against ωB97M-V": {"on_each_member's_sign": {"agree": 3, "disagree": 0}, "on_each_pair's_order": {"agree": 2, "disagree": 0, "too_close_to_tell": 1}, "mean_difference": 0.8, "mean_absolute_difference_as_percent_of_the_mean_size": 6.7, "mean_absolute_difference_in_changes_between_members_as_percent_of_their_mean_size": 39.0}, "LC-ωPBE-D3(BJ) against ωB97M-V": {"on_each_member's_sign": {"agree": 3, "disagree": 0}, "on_each_pair's_order": {"agree": 1, "disagree": 2}, "mean_difference": 23.4, "mean_absolute_difference_as_percent_of_the_mean_size": 70.9, "mean_absolute_difference_in_changes_between_members_as_percent_of_their_mean_size": 150.3}, "ωB97M-V in C-PCM against ωB97M-V": {"on_each_member's_sign": {"agree": 3, "disagree": 0}, "on_each_pair's_order": {"agree": 2, "disagree": 0, "too_close_to_tell": 1}, "mean_difference": -1.93, "mean_absolute_difference_as_percent_of_the_mean_size": 19.4, "mean_absolute_difference_in_changes_between_members_as_percent_of_their_mean_size": 90.6}}}]}